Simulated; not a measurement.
{"formula": "Na3CrN3", "space_group": "Cmc2_1", "property": "Bader charges", "method": {"name": "r²SCAN, with Bader's analysis of the density", "program": "our DFT code", "known_error": "In our tests on over 100 crystals, our DFT code's and VASP's mean charges of an element differed by 0.01 e in the median, and by about 0.3 e at most, in perchlorates, where our DFT code's match a calculation with all the electrons."}, "notes": ["A Bader charge is not an oxidation state: in a salt it's usually smaller, and in an alloy it also counts how the atoms share the space.", "Our own script averages the atoms' charges, and gives any maximum of the density on a bond between two like atoms of a non-metal or metalloid to those atoms."], "values": {"mean_charges_e": {"Na": 0.85, "Cr": 1.76, "N": -1.44}, "mean_basin_volumes_Å3": {"Na": 9.0, "Cr": 8.0, "N": 20.3}}, "structure": {"cell": {"a": 10.545, "b": 6.221, "c": 5.848}, "sites": [["Na", "4a", 0, 0.1404, 0], ["Na", "8b", 0.2288, 0.4842, 0.206], ["Cr", "4a", 0, 0.3371, 0.4701], ["N", "4a", 0, 0.4637, 0.7561], ["N", "8b", 0.1318, 0.1881, 0.4428]], "relaxed_in": "r²SCAN", "starting_structure": "a guess, made by putting other elements into another crystal's structure, and relaxing or resizing it with learned potentials"}, "ground_state": {"method": "r²SCAN", "program": "our DFT code", "energy_above_hull_meV_per_atom": 0, "magnetic_order": "none"}, "notes_on_the_results": {"notes": ["The remaining notes are on the crystal's structure and ground state.", "At its size, the gap in r²SCAN is typically 20 to 40% too narrow, by our tests, and can be under half the real one."]}, "run_times": {"this_property": ["Our DFT code, r²SCAN single point with Bader charges (14 atoms, 192 k-points): 25 s on 4 vCPUs (AMD EPYC)."]}}